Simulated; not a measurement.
{"formula": "Y2ZnO4", "space_group": "C2/m", "property": "elastic stiffness", "method": {"name": "r²SCAN, from the stresses under strains of about 1% with the atoms relaxed, at 0 K", "program": "dft", "known_error": "In our tests of r²SCAN on semiconductors and insulators without moments, the bulk modulus was typically 6% from the measured one (167 crystals), and the shear modulus 4%, mostly too high (57)."}, "notes": ["The constants are the independent ones, in Voigt's notation, with x along a and y in the plane of a and b.", "The first three moduli are a polycrystal's, as Hill's means of Reuss's and Voigt's bounds, and they give the sound speeds and the Debye temperature. The hydrostatic bulk modulus is a single crystal's, in the limit of zero pressure. The minimum conductivity is Cahill's estimate of what vibrations alone would carry in the same solid fully disordered, at high temperature, and isn't the crystal's.", "An elastically stable crystal can still have unstable vibrations.", "The remaining notes are on the crystal's structure and ground state.", "The gap in r²SCAN is typically 20 to 30% too narrow, by our tests."], "values": {"bulk_modulus_GPa": 130, "shear_modulus_GPa": 59.4, "young_modulus_GPa": 155, "poisson_ratio": 0.3, "elastically_stable": true, "elastic_constants_GPa": {"C11": 242, "C12": 109, "C13": 88.3, "C22": 191, "C23": 82.7, "C33": 229, "C44": 38.2, "C55": 68.5, "C66": 82.3, "C15": -41.9, "C25": -26.8, "C35": -16.3, "C46": -13.0}, "density_g_per_cm3": 5.18, "hydrostatic_bulk_modulus_GPa": 123, "bulk_modulus_bounds_GPa": [123, 136], "shear_modulus_bounds_GPa": [55.6, 63.3], "universal_anisotropy_index": 0.8, "bulk_over_shear_modulus": 2.18, "young_moduli_along_x_y_z_GPa": [161, 132, 184], "linear_compressibilities_along_x_y_z_per_TPa": [2.29, 3.29, 2.53], "longitudinal_sound_speed_km_per_s": 6.35, "transverse_sound_speed_km_per_s": 3.39, "mean_sound_speed_km_per_s": 3.78, "debye_temperature_K": 467, "minimum_lattice_thermal_conductivity_W_per_m_K": 1.3}, "structure": {"cell": {"a": 13.357, "b": 3.541, "c": 9.724, "beta": 121.08}, "sites": [["Y", "4i", 0.1132, 0, 0.4517], ["Y", "4i", 0.3433, 0, 0.1874], ["Zn", "4i", 0.349, 0, 0.7898], ["O", "4i", 0.0809, 0, 0.6544], ["O", "4i", 0.2548, 0, 0.3677], ["O", "4i", 0.298, 0, 0.9326], ["O", "4i", 0.4546, 0, 0.7211]], "relaxed_in": "r²SCAN", "starting_structure": "a guess, made by putting other elements into another crystal's structure, and relaxing or resizing it with learned potentials"}, "ground_state": {"method": "r²SCAN", "program": "dft", "energy_above_hull_meV_per_atom": 63, "magnetic_order": "none"}, "run_times": {"this_property": ["r²SCAN relaxation in a fixed cell for the elastic constants, 9 runs (14 atoms, 108 k-points): from 8 s (3 steps) to 19 s (5 steps) on 16 vCPUs (AMD EPYC), summing to 2.2 min."]}}